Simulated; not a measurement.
{"reaction": "Rh(CH2CHCH2)(CO)2 + Cl2 → Rh(CH2CHCH2)Cl2(CO)2", "what": "Oxidative addition in the gas: the metal inserts into the Cl–Cl bond of Cl2.", "abbreviations": {"CH2CHCH2": "allyl"}, "about": "One reaction of two uncharged molecules in the gas. The first is a precursor for atomic layer or chemical vapour deposition, a fragment of one or the product of its earlier exchanges, and the other a co-reactant, etchant, by-product or radical that it may meet. Such reactions run where doses overlap, and are only analogues of those on a surface. The reaction was listed by rule, so the same pair may react faster in another way, and its molecules may never have been made. Each is taken as a monomer, though some, such as BH3 and many of Al's, dimerise. Formulas show which atoms are joined, and no multiple bonds.", "method": {"program": "PySCF 2.15.1, in Gaussian basis sets with density fitting. Elements beyond Kr have scalar-relativistic core potentials, and lighter ones no relativity.", "search": "The learned potential OrbMol-v2 searched each molecule's shapes, conformers and spins. It sought the path from random guesses with the bonds half made, and by drawing the free molecules together, and followed each saddle down on both sides. Isomers of one complex are taken to interconvert freely.", "structures": "The lowest few forms of each molecule and the lowest path's saddles were relaxed in ωB97X-D3(BJ), in def2-TZVP with def2-SVP on C and H. So were that path's intermediates, and the reactants' complex and the deepest one where the potential binds them by over 34 kJ/mol, in one whole spin. That functional also gave the harmonic vibrations (by finite differences), the dipoles, the Mayer bond orders and the Hirshfeld charges, whose free atoms are spherical, spin-restricted Hartree–Fock ones.", "energies": "Single points on those structures in def2-TZVPD, with no counterpoise correction. ωB97M-V is the main method, and each molecule has the spin that is lowest in it. Open shells are unrestricted, and so is a singlet saddle, pair's complex or molecule with a partly filled d shell, where ωB97X-D3(BJ) finds that lower. Those states were tested for stability only in that functional, from which the others start. The d⁰ molecules of Cr, Ru and Os were tested too, unless a doubt says otherwise, but are taken as open shells only where all four functionals prefer that by 8 kJ/mol or more, since exact exchange favours it. Other singlet molecules are restricted and untested. r²SCAN has no exact exchange, and usually puts barriers too low. Spin–orbit coupling is left out, but for the levels of free O, OH and halogen atoms, which are from separate first-order PBE0 runs in our DFT code.", "CCSD(T)": "On restricted Hartree–Fock orbitals with a frozen core, in def2-TZVPP, plus MP2's change on going to def2-QZVPP. It isn't extrapolated to a complete basis. Transition metals' outer s and p shells, and the d shells of Ga to Br and In to I, are correlated in these valence bases with no counterpoise correction, which overbinds their saddles and complexes (by up to 26 kJ/mol, or 39%, in a few tests in MP2).", "thermal_terms": "Ideal gases at 1 bar, of rigid rotors with unscaled harmonic vibrations, each in one conformer. The entropy of modes under about 100 cm⁻¹ is damped by Grimme's formula. All the methods share these terms."}, "known_errors": ["Against measurements on small molecules, ωB97M-V missed three of our five marks. Its reaction enthalpies are off by 7 kJ/mol on average (8%) in 27 cases with no transition metal, which passed, and by 20 (24%) in 14 with one, which missed. Its 16 rates of abstraction are off threefold on average, which passed. Its 12 other rates are off twentyfold, and their changes between like cases by 106%, which missed. The worst are its only two of transition metals: Ti(NMe2)4 with NH3 is ten million times too slow, for no known reason, and Fe(CO)4 with H2, which changes spin, 20,000 times too fast. Its 20 activation energies are off by 7 kJ/mol (42%), which missed. In that order CCSD(T), which lacks that Ti case, is off by 6%, 16%, elevenfold, eightfold and 21%. Four more cases have no calculated rate. Nearly all the rates are of silanes and germanes, and none is of Mo, W, Ru, Rh or Ir, nor of an exchange between centres, a silylation, an addition to an oxo or a transfer of O.", "In 47 random cases with a rate, most of them small, a separate search from other random starts gave one over ten times higher in 1 (2%), by 300,000 times, and over ten times lower in 2.", "DFT refines only the potential's lowest saddle for a stage, unless that fails. "], "molecules": {"Rh(CH2CHCH2)(CO)2": {"spin": "singlet", "charges_e": ["Rh +0.16"], "dipole_D": 2.03, "symmetry_number": 1}, "Cl2": {"spin": "singlet", "reacting_bonds": ["Cl–Cl 1.98 Å, order 1.10"], "charges_e": ["Cl -0.00"], "dipole_D": 0.0, "symmetry_number": 2}, "Rh(CH2CHCH2)Cl2(CO)2": {"search": "This form is from a further search, which made its ligands change places. It's 31 kJ/mol under the first search's in ωB97M-V, from which the path was sought.", "spin": "singlet", "reacting_bonds": ["Rh–Cl 2.35 Å, order 0.93", "Rh–Cl 2.34 Å, order 0.93"], "charges_e": ["Rh +0.38"], "dipole_D": 1.67, "symmetry_number": 1}}, "the_parted_bond_in_the_product": "Cl–Cl 4.69 Å, order 0.08", "reaction_enthalpy_at_298_K_kJ_mol": {"ωB97M-V": -213.5, "PW6B95-D3(BJ)": -199.4, "PBE0-D3(BJ)": -198.6, "r²SCAN-D4": -212.9, "CCSD(T)": -212.0, "range": "14.9 kJ/mol, 7% of their mean size", "signs": "agree"}, "of_which_zero_point_kJ_mol": 8.3, "reaction_entropy_at_298_K_J_mol_K": -158.8, "ωB97M-V_reaction_free_energy_at_1_bar_kJ_mol": {"100 °C": -154.1, "200 °C": -138.1, "300 °C": -122.3, "400 °C": -106.7}, "paths": [{"whole_spin": "singlet", "tries": 176, "path": "The lowest found, which DFT didn't confirm whole, so it has no rate. A lower one may exist.", "stages": [{"no_saddle_in_DFT": "The potential has one between the reactants' complex and the product. DFT converged one from it, but its descents didn't reach those minima.", "electronic_energy_of_the_potentials_saddle_over_the_free_reactants_kJ_mol": {"ωB97M-V": 64.3, "PW6B95-D3(BJ)": 56.1, "PBE0-D3(BJ)": 55.4, "r²SCAN-D4": 34.7, "range": "29.6 kJ/mol, 56% of their mean size", "signs": "agree"}}]}], "run_times": ["search over shapes, conformers and spins, with the learned potential OrbMol-v2, 3 runs (2 to 15 atoms): 12 to 122 s each on 4 vCPUs (AMD EPYC).", "ωB97X-D3(BJ) relaxations and vibrations, and single points in four functionals, in PySCF, 2 runs (13 to 15 atoms): 844 to 8,519 s each on 8 vCPUs (AMD EPYC, Intel Xeon).", "ωB97X-D3(BJ) relaxations and vibrations, and single points in four functionals, in PySCF (2 atoms): 15 s on 4 vCPUs (Intel Xeon).", "search for a reaction's path, with the learned potential OrbMol-v2, 2 runs (15 atoms): 562 to 575 s each on 16 vCPUs (AMD EPYC).", "ωB97X-D3(BJ) saddle search and vibrations, and single points in four functionals, in PySCF (15 atoms): 17,927 s on 8 vCPUs (Intel Xeon).", "CCSD(T) in a triple-zeta basis, and MP2 in that and a quadruple-zeta one, in PySCF (13 atoms): 2,794 s on 16 vCPUs (AMD EPYC).", "CCSD(T) in a triple-zeta basis, and MP2 in that and a quadruple-zeta one, in PySCF (2 atoms): 20 s on 4 vCPUs (AMD EPYC).", "search for forms with the ligands in other places, with the learned potential OrbMol-v2 (15 atoms): 43 s on 4 vCPUs (AMD EPYC).", "ωB97X-D3(BJ) relaxations and vibrations, and single points in four functionals, in PySCF, 2 runs (15 atoms): 1,207 to 1,502 s each on 16 vCPUs (AMD EPYC, Intel Xeon).", "CCSD(T) in a triple-zeta basis, and MP2 in that and a quadruple-zeta one, in PySCF (15 atoms): 7,642 s on 32 vCPUs (AMD EPYC)."]}